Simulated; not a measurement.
{"material": "Pnma Sb₂Se₃(100) on I4₁/a SrZnF₄(001)", "family": "junctions of semiconductors and insulators", "design": {"substrate": "SrZnF4", "film": "Sb2Se3", "fit": 1}, "method": "One abrupt interface between two stoichiometric slabs in vacuum, at 0 K, with the film strained to the substrate. Indices are on the axes of each space group's standard setting. Each crystal was relaxed beforehand in r²SCAN+rVV10 in VASP. The learned potential PET-MAD ranked its faces and endings, and with D3 chose the arrangement, and but for magnetic metals and some other magnets set the film's thinning and inner displacements and each slab's far face, which DFT holds as they are. r²SCAN+rVV10 in our DFT code (PAW, 480 eV, dipole correction) relaxed up to 6 Å on each side of the interface, and the same atoms of each slab alone, for up to three pairs of endings. The values are those of the pair with the highest work of separation less the cost of its two cuts, which is the potential's less what the bare slabs gain in DFT. Band edges are those of the unstrained bulk crystals in HSE06, plus any spin–orbit shift from r²SCAN in VASP, lined up by the atoms' potentials in each slab's middle, and followed to the interface along any field there.", "check_against_measurements": {"summary": "The valence offsets were compared with published measurements on 103 pairs, whatever face was measured, and the conduction offsets on 40, many of them derived from measured gaps. They were 0.91 and 0.93 eV off (root mean square). Half of the valence offsets were within 0.38 eV, but 19 missed by over 1 eV, and the worst by 3.9 eV. Sorted afterwards, those with a face that is said to be made neutral by a partly filled plane, or with a warning of a field, did no better than predicting no change, and those with a gap of over 6 eV were about 1.2 eV off. The work and the dipole are unchecked. About a fifth of the library was added after this comparison: most of its magnets, ordered alloys and semimetals, every crystal of over 24 atoms, and those with Pr, Nd or a noble gas.", "properties": {"valence offset": {"bar": "missed, with a mean error in a change of 0.92 eV, against a bar of 0.35 and 1.76 for predicting no change", "least_change_taken_as_resolved": "0.95 eV"}, "conduction offset": {"bar": "missed, with a mean error in a change of 0.70 eV, against a bar of 0.35 and 1.42 for predicting no change", "least_change_taken_as_resolved": "0.95 eV"}}}, "known_limit": "Our DFT code often warns that a k-mesh, which is shifted off Γ, lacks the crystal's symmetry. For 107 bulk crystals with that warning, the HSE06 gaps were within 0.1 eV of VASP's. Its effect on the slabs is untested.", "warnings": ["Nothing tests how far the two crystals would react in time, or whether this interface could be grown. Other faces, endings or oxygen contents can give very different values."], "substrate": {"formula": "SrZnF4", "space_group": "I4_1/a", "lattice_lengths_A": [5.427, 5.427, 11.55], "face": "(001)", "cells_in_the_ending": 1, "outer_planes_before_relaxing": "F₂, SrZn at 1.0 Å, F₂ at 2.0 Å, F₂ at 2.9 Å", "on_the_relaxed_bare_face": "each element's outermost atom lies at a depth of 0.0 Å for F, 0.9 Å for Zn and 1.0 Å for Sr", "hse06_gap_eV": 7.66, "r2scan_rvv10_gap_without_spin_orbit_coupling_eV": 5.89, "spin_orbit_coupling_included": true, "bare_ionisation_energy_eV": 10.05, "bare_electron_affinity_eV": 2.39}, "film": {"formula": "Sb2Se3", "space_group": "Pnma", "lattice_lengths_A": [11.993, 3.991, 11.636], "face": "(100)", "cells_in_the_ending": 1, "outer_planes_before_relaxing": "Se, SbSe at 0.9 Å, SbSe at 2.0 Å, SbSe at 3.0 Å", "on_the_relaxed_bare_face": "each element's outermost atom lies at a depth of 0.0 Å for Se and 0.9 Å for Sb", "note": "The lattice lengths are the unstrained crystal's, and the bare levels the strained film's.", "hse06_gap_eV": 1.34, "r2scan_rvv10_gap_without_spin_orbit_coupling_eV": 1.12, "spin_orbit_coupling_included": true, "bare_ionisation_energy_eV": 5.42, "bare_electron_affinity_eV": 4.08}, "fit": "2 cells of Sb₂Se₃(100) on 3 of SrZnF₄(001), with [010] along [110], in 88.3 Å² and 206 atoms; the film is strained by −1.1% and −3.9% in the plane and +2.9% along its normal", "values": {"valence_offset_eV": 4.26, "conduction_offset_eV": -2.05, "work_of_separation_J_per_m2": 0.26, "shortest_distance_across_A": 2.81, "interface_dipole_eV": -0.36, "alignment": "straddling (type I), with the lower conduction edge in Sb₂Se₃ and the higher valence edge in Sb₂Se₃"}, "standard_errors": {}, "definitions": {"valence_offset_eV": "The film's valence edge less the substrate's.", "conduction_offset_eV": "The film's conduction edge less the substrate's.", "work_of_separation_J_per_m2": "The energy to part the interface into two relaxed slabs, with the film still strained.", "shortest_distance_across_A": "The shortest distance between an atom of the substrate and one of the film.", "interface_dipole_eV": "How far joining raises the film's levels against the substrate's, from where a common vacuum level puts them."}, "search": ["the learned potential PET-MAD, with D3's dispersion, relaxed 32 placings, and has a work of separation of 0.29 J/m² for this one", "SrZnF₄ ends, before relaxing and in one cell of its face, in F₂, SrZn at 1.0 Å, F₂ at 2.0 Å, F₂ at 2.9 Å", "Sb₂Se₃ ends, before relaxing and in one cell of its face, in Se, SbSe at 0.9 Å, SbSe at 2.0 Å, SbSe at 3.0 Å"], "other_endings": [], "bonding": "shortest distance across 2.81 Å (Sb–F, the film's atom first); contacts within 1.17 times their covalent radii and 0.7 Å of both atoms' shortest: Se–Sr 2.3 per nm² at 3.38–3.41 Å", "structure": {"cell_A": [[5.427, 5.427, 0.0], [-10.853, 5.427, 0.0], [0.0, 0.0, 60.48]], "symbols": "F F Sr Zn F F F F Sr Zn F F F F Sr Zn F F F F Sr Zn F F F F Sr Zn F F F F Sr Zn F F F F Sr Zn F F F F Sr Zn F F F F Sr Zn F F F F Sr Zn F F F F Sr Zn F F F F Sr Zn F F F F Sr Zn F F F F Sr Zn F F F F Sr Zn F F F F Sr Zn F F F F Sr Zn F F F F Sr Zn F F F F Sr Zn F F F F Sr Zn F F F F Sr Zn F F Se Sb Se Se Sb Sb Se Se Sb Se Se Sb Se Se Sb Sb Se Se Sb Se Se Sb Se Se Sb Sb Se Se Sb Se Se Sb Se Se Sb Sb Se Se Sb Se Se Sb Se Se Sb Sb Se Se Sb Se Se Sb Se Se Sb Sb Se Se Sb Se Se Sb Se Se Sb Sb Se Se Sb Se Se Sb Se Se Sb Sb Se Se Sb Se", "substrate_atoms": 126, "positions_from_the_learned_potential_A": [[-4.37, 9.57, 7.75], [-1.06, 6.71, 7.75], [-2.71, 8.14, 8.7], [-5.43, 5.43, 8.64], [-6.79, 4.49, 9.65], [-4.05, 6.35, 9.64], [-4.03, 9.02, 10.62], [-1.39, 7.25, 10.61], [-8.14, 5.42, 11.57], [-5.43, 2.71, 11.59], [-6.32, 4.09, 12.58], [-4.53, 6.76, 12.58], [-1.8, 6.77, 13.48], [-3.62, 9.51, 13.48], [-5.43, 5.43, 14.48], [-2.71, 8.14, 14.48], [-4.08, 7.23, 15.48], [-6.77, 3.62, 15.48], [-1.35, 6.34, 16.36], [-4.08, 9.94, 16.36], [-5.43, 8.14, 17.37], [-2.71, 5.43, 17.37], [-3.62, 6.79, 18.37], [-7.23, 4.06, 18.37], [-4.52, 9.49, 19.25], [-0.91, 6.79, 19.25], [-2.71, 8.14, 20.25], [-5.43, 5.43, 20.25], [-6.79, 4.52, 21.26], [-4.06, 6.34, 21.26], [-4.04, 9.02, 22.18], [-1.39, 7.23, 22.17], [-8.15, 5.42, 23.13], [0.0, 8.12, 23.12], [-6.33, 4.08, 24.13], [-4.49, 6.82, 24.2], [-1.75, 6.75, 25.09], [-3.6, 9.54, 25.14], [-5.48, 5.4, 26.0], [-2.74, 8.1, 26.03], [-3.85, 6.89, 27.04], [-6.82, 3.63, 27.02], [1.06, 4.15, 7.75], [-6.48, 6.71, 7.75], [-8.14, 8.14, 8.7], [5.43, 5.43, 8.64], [4.06, 4.49, 9.65], [-9.48, 6.35, 9.64], [1.4, 3.59, 10.62], [-6.82, 7.25, 10.61], [2.71, 5.42, 11.57], [-5.43, 8.14, 11.59], [-6.32, 9.52, 12.58], [0.9, 1.33, 12.58], [-7.23, 6.77, 13.48], [1.8, 4.08, 13.48], [0.0, 0.0, 14.48], [2.71, 2.71, 14.48], [1.35, 1.8, 15.48], [-6.77, 9.05, 15.48], [-6.77, 6.34, 16.36], [1.35, 4.52, 16.36], [0.0, 2.71, 17.37], [-8.14, 5.43, 17.37], [-9.05, 6.79, 18.37], [3.62, 4.06, 18.37], [0.91, 4.06, 19.25], [-6.34, 6.79, 19.25], [2.71, 2.71, 20.25], [0.0, 0.0, 20.25], [4.06, 4.52, 21.26], [-9.49, 6.34, 21.26], [1.4, 3.64, 22.16], [-6.79, 7.22, 22.16], [2.73, 5.45, 23.15], [-5.44, 8.14, 23.13], [-6.28, 9.55, 24.11], [0.88, 1.33, 24.08], [-7.2, 6.76, 25.02], [1.81, 4.14, 25.06], [0.02, 0.07, 26.02], [-8.09, 8.17, 25.99], [1.34, 1.86, 26.86], [-6.77, 9.19, 26.88], [-4.37, 4.15, 7.75], [-1.06, 1.28, 7.75], [-2.71, 2.71, 8.7], [-0.0, 5.43, 8.64], [-1.37, 4.49, 9.65], [1.38, 6.35, 9.64], [-4.03, 3.59, 10.62], [-1.39, 1.83, 10.61], [-2.71, 5.42, 11.57], [-0.0, 2.71, 11.59], [-0.9, 4.09, 12.58], [0.9, 6.76, 12.58], [-1.8, 1.35, 13.48], [-3.62, 4.08, 13.48], [0.0, 5.43, 14.48], [-2.71, 2.71, 14.48], [1.35, 7.23, 15.48], [-1.35, 3.62, 15.48], [-1.35, 0.91, 16.36], [-4.08, 4.52, 16.36], [0.0, 8.14, 17.37], [2.71, 5.43, 17.37], [1.8, 6.79, 18.37], [-1.8, 4.06, 18.37], [-4.52, 4.06, 19.25], [-0.91, 1.37, 19.25], [-2.71, 2.71, 20.25], [0.0, 5.43, 20.25], [-1.37, 4.52, 21.26], [1.37, 6.34, 21.26], [-4.04, 3.61, 22.18], [-1.38, 1.83, 22.16], [-2.72, 5.42, 23.16], [0.0, 2.74, 23.11], [-0.88, 4.1, 24.14], [0.89, 6.77, 24.15], [-1.81, 1.36, 25.13], [-3.65, 4.1, 25.12], [0.02, 5.4, 26.04], [-2.74, 2.72, 26.13], [1.4, 7.11, 27.05], [-1.46, 3.79, 27.04], [1.21, 6.82, 52.73], [1.05, 4.26, 51.81], [-2.35, 7.66, 51.89], [1.18, 1.42, 50.6], [-0.08, 8.1, 50.62], [-4.08, 9.38, 49.61], [0.35, 4.96, 49.42], [-7.06, 4.23, 48.49], [0.35, 2.23, 48.28], [-5.12, 10.42, 47.41], [0.31, 7.71, 46.44], [-2.33, 7.64, 45.61], [1.04, 4.28, 45.45], [-7.79, 4.96, 44.46], [1.41, 6.63, 44.23], [-5.33, 10.65, 43.45], [-1.56, 6.89, 43.23], [0.46, 2.15, 42.25], [-7.02, 4.21, 42.08], [-4.23, 9.57, 41.25], [1.2, 6.85, 40.26], [1.12, 4.2, 39.45], [-2.24, 7.57, 39.28], [1.16, 1.46, 38.29], [0.09, 7.94, 38.06], [-4.02, 9.34, 37.28], [0.36, 4.95, 37.06], [-7.09, 4.27, 36.08], [0.39, 2.22, 35.91], [-5.12, 10.42, 35.08], [0.29, 7.71, 34.17], [-2.4, 7.68, 33.26], [1.07, 4.24, 33.07], [-7.77, 4.94, 32.15], [1.27, 6.75, 31.92], [5.22, 5.5, 31.19], [-1.5, 6.79, 30.98], [0.3, 2.24, 29.78], [-7.11, 4.26, 29.71], [-4.24, 9.6, 28.92], [-1.51, 4.11, 52.73], [-1.66, 1.54, 51.81], [-5.06, 4.95, 51.89], [3.89, 4.14, 50.6], [-2.79, 5.39, 50.62], [-6.79, 6.67, 49.61], [-2.37, 2.25, 49.42], [-4.34, 6.94, 48.49], [3.06, 4.95, 48.28], [-7.83, 7.71, 47.41], [-2.41, 5.0, 46.44], [-5.04, 4.93, 45.61], [-1.68, 1.57, 45.45], [-5.08, 7.67, 44.46], [-1.3, 3.91, 44.23], [-8.04, 7.94, 43.45], [-4.27, 4.18, 43.23], [3.17, 4.87, 42.25], [-4.31, 6.92, 42.08], [-6.94, 6.86, 41.25], [-1.52, 4.14, 40.26], [-1.6, 1.49, 39.45], [-4.96, 4.86, 39.28], [3.88, 4.18, 38.29], [-2.62, 5.23, 38.06], [-6.74, 6.63, 37.28], [-2.36, 2.24, 37.06], [-4.38, 6.99, 36.08], [3.1, 4.93, 35.91], [-7.83, 7.71, 35.08], [-2.41, 5.0, 34.18], [-5.11, 4.98, 33.25], [-1.68, 1.54, 33.11], [-5.08, 7.66, 32.13], [-1.44, 4.01, 31.94], [2.47, 2.82, 31.14], [-4.21, 4.1, 30.96], [3.05, 4.98, 29.77], [-4.4, 7.03, 29.68], [-6.9, 6.75, 28.79]], "relaxed_positions_A": [[-4.37, 9.57, 7.75], [-1.06, 6.71, 7.75], [-2.71, 8.14, 8.7], [-5.43, 5.43, 8.64], [-6.79, 4.49, 9.65], [-4.05, 6.35, 9.64], [-4.03, 9.02, 10.62], [-1.39, 7.25, 10.61], [-8.14, 5.42, 11.57], [-5.43, 2.71, 11.59], [-6.32, 4.09, 12.58], [-4.53, 6.76, 12.58], [-1.8, 6.77, 13.48], [-3.62, 9.51, 13.48], [-5.43, 5.43, 14.48], [-2.71, 8.14, 14.48], [-4.08, 7.23, 15.48], [-6.77, 3.62, 15.48], [-1.35, 6.34, 16.36], [-4.08, 9.94, 16.36], [-5.43, 8.14, 17.37], [-2.71, 5.43, 17.37], [-3.62, 6.79, 18.37], [-7.23, 4.06, 18.37], [-4.52, 9.49, 19.25], [-0.91, 6.79, 19.25], [-2.71, 8.14, 20.25], [-5.43, 5.43, 20.25], [-6.79, 4.52, 21.26], [-4.06, 6.34, 21.26], [-4.05, 9.03, 22.14], [-1.37, 7.23, 22.14], [-8.15, 5.42, 23.13], [-0.0, 8.12, 23.15], [-6.34, 4.09, 24.1], [-4.51, 6.8, 24.16], [-1.73, 6.76, 25.02], [-3.62, 9.53, 25.09], [-5.48, 5.41, 26.0], [-2.73, 8.1, 26.0], [-3.83, 6.89, 26.96], [-6.79, 3.62, 26.95], [1.06, 4.15, 7.75], [-6.48, 6.71, 7.75], [-8.14, 8.14, 8.7], [5.43, 5.43, 8.64], [4.06, 4.49, 9.65], [-9.48, 6.35, 9.64], [1.4, 3.59, 10.62], [-6.82, 7.25, 10.61], [2.71, 5.42, 11.57], [-5.43, 8.14, 11.59], [-6.32, 9.52, 12.58], [0.9, 1.33, 12.58], [-7.23, 6.77, 13.48], [1.8, 4.08, 13.48], [0.0, 0.0, 14.48], [2.71, 2.71, 14.48], [1.35, 1.8, 15.48], [-6.77, 9.05, 15.48], [-6.77, 6.34, 16.36], [1.35, 4.52, 16.36], [0.0, 2.71, 17.37], [-8.14, 5.43, 17.37], [-9.05, 6.79, 18.37], [3.62, 4.06, 18.37], [0.91, 4.06, 19.25], [-6.34, 6.79, 19.25], [2.71, 2.71, 20.25], [0.0, 0.0, 20.25], [4.06, 4.52, 21.26], [-9.49, 6.34, 21.26], [1.38, 3.64, 22.14], [-6.79, 7.22, 22.14], [2.73, 5.45, 23.16], [-5.44, 8.14, 23.13], [-6.28, 9.56, 24.1], [0.88, 1.32, 24.06], [-7.21, 6.77, 25.0], [1.79, 4.13, 25.02], [0.03, 0.06, 26.03], [-8.1, 8.18, 26.0], [1.3, 1.9, 26.82], [-6.79, 9.21, 26.85], [-4.37, 4.15, 7.75], [-1.06, 1.28, 7.75], [-2.71, 2.71, 8.7], [-0.0, 5.43, 8.64], [-1.37, 4.49, 9.65], [1.38, 6.35, 9.64], [-4.03, 3.59, 10.62], [-1.39, 1.83, 10.61], [-2.71, 5.42, 11.57], [-0.0, 2.71, 11.59], [-0.9, 4.09, 12.58], [0.9, 6.76, 12.58], [-1.8, 1.35, 13.48], [-3.62, 4.08, 13.48], [0.0, 5.43, 14.48], [-2.71, 2.71, 14.48], [1.35, 7.23, 15.48], [-1.35, 3.62, 15.48], [-1.35, 0.91, 16.36], [-4.08, 4.52, 16.36], [0.0, 8.14, 17.37], [2.71, 5.43, 17.37], [1.8, 6.79, 18.37], [-1.8, 4.06, 18.37], [-4.52, 4.06, 19.25], [-0.91, 1.37, 19.25], [-2.71, 2.71, 20.25], [0.0, 5.43, 20.25], [-1.37, 4.52, 21.26], [1.37, 6.34, 21.26], [-4.06, 3.61, 22.15], [-1.37, 1.83, 22.14], [-2.72, 5.42, 23.16], [0.01, 2.74, 23.13], [-0.89, 4.1, 24.13], [0.9, 6.76, 24.14], [-1.78, 1.37, 25.09], [-3.69, 4.08, 25.06], [0.01, 5.4, 26.05], [-2.74, 2.73, 26.08], [1.42, 7.09, 27.01], [-1.52, 3.83, 27.01], [1.24, 6.77, 52.76], [1.09, 4.21, 51.83], [-2.31, 7.61, 51.92], [1.21, 1.37, 50.62], [-0.04, 8.06, 50.65], [-4.04, 9.33, 49.63], [0.38, 4.91, 49.45], [-7.02, 4.18, 48.52], [0.38, 2.18, 48.3], [-5.08, 10.38, 47.43], [0.34, 7.67, 46.46], [-2.3, 7.59, 45.64], [1.07, 4.23, 45.47], [-7.76, 4.91, 44.48], [1.44, 6.58, 44.26], [-5.29, 10.61, 43.47], [-1.53, 6.85, 43.25], [0.49, 2.11, 42.27], [-6.99, 4.16, 42.1], [-4.19, 9.52, 41.27], [1.23, 6.8, 40.28], [1.15, 4.16, 39.47], [-2.21, 7.52, 39.3], [1.2, 1.42, 38.31], [0.13, 7.9, 38.08], [-3.99, 9.29, 37.31], [0.39, 4.9, 37.08], [-7.06, 4.23, 36.1], [0.42, 2.17, 35.93], [-5.08, 10.38, 35.1], [0.32, 7.7, 34.19], [-2.37, 7.66, 33.32], [1.07, 4.22, 33.11], [-7.77, 4.93, 32.17], [1.28, 6.74, 31.95], [5.2, 5.51, 31.19], [-1.49, 6.78, 31.02], [0.31, 2.24, 29.78], [-7.13, 4.27, 29.73], [-4.25, 9.59, 28.92], [-1.47, 4.06, 52.76], [-1.63, 1.49, 51.83], [-5.03, 4.9, 51.92], [3.93, 4.09, 50.62], [-2.76, 5.34, 50.65], [-6.76, 6.62, 49.63], [-2.33, 2.2, 49.45], [-4.31, 6.89, 48.52], [3.1, 4.9, 48.3], [-7.79, 7.66, 47.43], [-2.37, 4.95, 46.46], [-5.01, 4.88, 45.64], [-1.64, 1.52, 45.47], [-5.04, 7.62, 44.48], [-1.27, 3.87, 44.26], [-8.0, 7.89, 43.47], [-4.24, 4.13, 43.25], [3.21, 4.82, 42.27], [-4.28, 6.87, 42.1], [-6.91, 6.81, 41.27], [-1.48, 4.09, 40.28], [-1.56, 1.44, 39.47], [-4.92, 4.81, 39.3], [3.91, 4.13, 38.31], [-2.58, 5.18, 38.08], [-6.7, 6.58, 37.31], [-2.32, 2.19, 37.08], [-4.34, 6.94, 36.1], [3.14, 4.88, 35.93], [-7.79, 7.66, 35.1], [-2.39, 4.98, 34.2], [-5.11, 4.98, 33.29], [-1.67, 1.52, 33.14], [-5.06, 7.65, 32.15], [-1.44, 4.0, 31.97], [2.46, 2.82, 31.17], [-4.22, 4.1, 31.0], [3.04, 4.96, 29.77], [-4.41, 7.03, 29.7], [-6.9, 6.75, 28.79]], "largest_force_eV_per_A": 0.078}, "run_times": ["structure search with the learned potential PET-MAD and D3 (206 atoms): 665 s on 16 vCPUs (AMD EPYC).", "r²SCAN+rVV10 potentials and edges of a bulk crystal in our DFT code, 2 runs (12 to 20 atoms): 11 to 27 s each on 16 vCPUs (AMD EPYC, Intel Xeon).", "HSE06 band edges of a bulk crystal in our DFT code, 2 runs (12 to 20 atoms): 19 to 43 s each on 16 vCPUs (AMD EPYC).", "r²SCAN+rVV10 relaxation of a slab in our DFT code, 3 runs (80 to 206 atoms): 64 to 1,758 s each on 16 vCPUs (Intel Xeon).", "r²SCAN+rVV10 single point of a slab in our DFT code, 3 runs (80 to 206 atoms): 127 to 575 s each on 16 vCPUs (Intel Xeon)."]}